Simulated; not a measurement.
{"material": "Fm-3m BaTe(100) on P-4m2 Ga₂AsP(001) [zincblende (100)]", "family": "junctions of semiconductors and insulators", "design": {"substrate": "Ga2AsP", "film": "BaTe", "fit": 1}, "method": "One abrupt interface between two stoichiometric slabs in vacuum, at 0 K, with the film strained to the substrate. Indices are on the axes of each space group's standard setting. Each crystal was relaxed beforehand in r²SCAN+rVV10 in VASP. The learned potential PET-MAD ranked its faces and endings, and with D3 chose the arrangement, and but for magnetic metals and some other magnets set the film's thinning and inner displacements and each slab's far face, which DFT holds as they are. r²SCAN+rVV10 in our DFT code (PAW, 480 eV, dipole correction) relaxed up to 6 Å on each side of the interface, and the same atoms of each slab alone, for up to three pairs of endings. The values are those of the pair with the highest work of separation less the cost of its two cuts, which is the potential's less what the bare slabs gain in DFT. Band edges are those of the unstrained bulk crystals in HSE06, plus any spin–orbit shift from r²SCAN in VASP, lined up by the atoms' potentials in each slab's middle, and followed to the interface along any field there.", "check_against_measurements": {"summary": "The valence offsets were compared with published measurements on 103 pairs, whatever face was measured, and the conduction offsets on 40, many of them derived from measured gaps. They were 0.91 and 0.93 eV off (root mean square). Half of the valence offsets were within 0.38 eV, but 19 missed by over 1 eV, and the worst by 3.9 eV. Sorted afterwards, those with a face that is said to be made neutral by a partly filled plane, or with a warning of a field, did no better than predicting no change, and those with a gap of over 6 eV were about 1.2 eV off. The work and the dipole are unchecked. About a fifth of the library was added after this comparison: most of its magnets, ordered alloys and semimetals, every crystal of over 24 atoms, and those with Pr, Nd or a noble gas.", "properties": {"valence offset": {"bar": "missed, with a mean error in a change of 0.92 eV, against a bar of 0.35 and 1.76 for predicting no change", "least_change_taken_as_resolved": "0.95 eV"}, "conduction offset": {"bar": "missed, with a mean error in a change of 0.70 eV, against a bar of 0.35 and 1.42 for predicting no change", "least_change_taken_as_resolved": "0.95 eV"}}}, "warnings": ["Under this face, Ga₂AsP's ordered cell has planes with unlike shares of As and P, where a random alloy's are alike. So its bare levels and the values belong to this ordering and ending, and needn't be the alloy's.", "Ga₂AsP is a small ordered cell, which stands for a crystal whose mixed atoms are usually disordered. Its gap and band edges may differ from a random one's by a few tenths of an eV.", "Nothing tests how far the two crystals would react in time, or whether this interface could be grown. Other faces, endings or oxygen contents can give very different values."], "caution": "Some of these results are doubtful; see the notes after them.", "substrate": {"formula": "Ga2AsP", "space_group": "P-4m2", "lattice_lengths_A": [3.912, 3.912, 5.561], "face": "(001)", "cells_in_the_ending": 2, "outer_planes_before_relaxing": "Ga, P₂ at 1.3 Å, Ga₂ at 2.7 Å", "on_the_relaxed_bare_face": "each element's outermost atom lies at a depth of 0.0 Å for Ga, 0.2 Å for P and 3.1 Å for As", "hse06_gap_eV": 1.76, "r2scan_rvv10_gap_without_spin_orbit_coupling_eV": 1.45, "spin_orbit_coupling_included": true, "bare_ionisation_energy_eV": 5.08, "bare_electron_affinity_eV": 3.32}, "film": {"formula": "BaTe", "space_group": "Fm-3m", "lattice_lengths_A": [7.02, 7.02, 7.02], "face": "(100)", "cells_in_the_ending": 1, "outer_planes_before_relaxing": "BaTe, BaTe at 3.5 Å", "on_the_relaxed_bare_face": "each element's outermost atom lies at a depth of 0.0 Å for Te and 0.1 Å for Ba", "note": "The lattice lengths are the unstrained crystal's, and the bare levels the strained film's.", "hse06_gap_eV": 2.04, "r2scan_rvv10_gap_without_spin_orbit_coupling_eV": 1.92, "spin_orbit_coupling_included": true, "bare_ionisation_energy_eV": 4.55, "bare_electron_affinity_eV": 2.51}, "fit": "5 cells of BaTe(100) on 8 of Ga₂AsP(001), with [031] along [110], in 122.4 Å² and 188 atoms; the film is strained by −0.3% and −0.3% in the plane and +0.4% along its normal", "values": {"valence_offset_eV": -0.61, "conduction_offset_eV": -0.33, "work_of_separation_J_per_m2": 0.54, "shortest_distance_across_A": 2.71, "interface_dipole_eV": -1.14, "alignment": "staggered (type II), with the lower conduction edge in BaTe and the higher valence edge in Ga₂AsP"}, "standard_errors": {}, "definitions": {"valence_offset_eV": "The film's valence edge less the substrate's.", "conduction_offset_eV": "The film's conduction edge less the substrate's.", "work_of_separation_J_per_m2": "The energy to part the interface into two relaxed slabs, with the film still strained.", "shortest_distance_across_A": "The shortest distance between an atom of the substrate and one of the film.", "interface_dipole_eV": "How far joining raises the film's levels against the substrate's, from where a common vacuum level puts them."}, "search": ["the learned potential PET-MAD, with D3's dispersion, relaxed 32 placings of 2 pairs of endings, and has a work of separation of 0.53 J/m² for this one", "Ga₂AsP(001) is made neutral by a partly filled outer plane, and ends, before relaxing and in 2 cells of its face, in Ga, P₂ at 1.3 Å, Ga₂ at 2.7 Å", "BaTe ends, before relaxing and in one cell of its face, in BaTe, BaTe at 3.5 Å", "Ga₂AsP's indices are on its ordered cell's axes, and its (001) is the (100) face of its parent zincblende"], "other_endings": ["in the same DFT with Ga₂AsP ending in Ga, As₂ at 1.4 Å, Ga₂ at 2.9 Å, which ranks 0.03 J/m² behind: valence offset −0.71 eV, conduction offset −0.43 eV, dipole −1.09 eV and work of separation 0.50 J/m², with a bare ionisation energy of 4.93 eV for Ga₂AsP and Te–Ga nearest across (its joined cell's furthest atom, of Ga, moved 1.56 Å; less sure, for a rearranged joined cell)"], "bonding": "shortest distance across 2.71 Å (Te–Ga, the film's atom first); contacts within 1.17 times their covalent radii and 0.7 Å of both atoms' shortest: Te–Ga 2.5 per nm² at 2.71–2.74 Å, Ba–P 4.9 per nm² at 3.23–3.60 Å, Ba–Ga 0.8 per nm² at 3.63 Å", "structure": {"cell_A": [[7.824, 7.824, 0.0], [-7.824, 7.824, 0.0], [0.0, 0.0, 53.76]], "symbols": "Ga As As Ga Ga P P Ga Ga As As Ga Ga P P Ga Ga As As Ga Ga P P Ga Ga As As Ga Ga P P Ga Ga As As Ga Ga P P Ga Ga As As Ga Ga P P Ga Ga As As Ga Ga P P Ga Ga As As Ga Ga P P Ga Ga As As Ga Ga P P Ga Ga As As Ga Ga P P Ga Ga As As Ga Ga P P Ga Ga As As Ga Ga P P Ga Ga As As Ga Ga P P Ga Ga As As Ga Ga P P Ga Ga As As Ga Ga P P Ga Ga As As Ga Ga P P Ga Ba Te Ba Te Ba Te Ba Te Ba Te Ba Te Ba Te Ba Te Ba Te Ba Te Ba Te Ba Te Ba Te Ba Te Ba Te Ba Te Ba Te Ba Te Ba Te Ba Te Ba Te Ba Te Ba Te Ba Te Ba Te Ba Te Ba Te Ba Te Ba Te Ba Te", "substrate_atoms": 128, "positions_from_the_learned_potential_A": [[-1.96, 3.92, 6.63], [7.5, 7.83, 6.75], [0.32, 3.92, 6.74], [0.0, 5.87, 8.27], [-0.0, 1.96, 8.27], [-5.87, 9.77, 9.65], [1.96, 5.88, 9.65], [1.96, 3.91, 10.98], [-1.96, 3.91, 10.98], [0.0, 0.0, 12.42], [0.0, 3.91, 12.42], [0.0, 5.87, 13.86], [0.0, 1.96, 13.86], [1.96, 1.96, 15.2], [1.96, 5.87, 15.2], [1.96, 3.91, 16.54], [-1.96, 3.91, 16.54], [0.0, 0.0, 17.98], [0.0, 3.91, 17.98], [0.0, 5.87, 19.42], [0.0, 1.96, 19.42], [1.96, 1.96, 20.76], [1.96, 5.87, 20.76], [1.92, 3.9, 22.09], [-1.95, 3.92, 22.1], [7.78, 7.82, 23.48], [-0.02, 3.87, 23.56], [0.05, 5.82, 25.02], [-0.04, 1.88, 25.0], [-5.89, 9.58, 26.34], [1.97, 5.97, 26.48], [1.46, 3.83, 27.09], [-5.87, 7.83, 6.63], [3.59, 11.74, 6.75], [-3.59, 7.83, 6.74], [-3.91, 9.78, 8.27], [-3.91, 5.87, 8.27], [-1.96, 5.86, 9.65], [-1.95, 9.79, 9.65], [-1.96, 7.82, 10.98], [-5.87, 7.82, 10.98], [-3.91, 3.91, 12.42], [-3.91, 7.82, 12.42], [-3.91, 9.78, 13.86], [-3.91, 5.87, 13.86], [-1.96, 5.87, 15.2], [-1.96, 9.78, 15.2], [-1.96, 7.82, 16.54], [-5.87, 7.82, 16.54], [-3.91, 3.91, 17.98], [-3.91, 7.82, 17.98], [-3.91, 9.78, 19.42], [-3.91, 5.87, 19.42], [-1.96, 5.87, 20.76], [-1.96, 9.78, 20.76], [-1.91, 7.83, 22.11], [-5.88, 7.83, 22.1], [3.94, 11.71, 23.55], [-3.88, 7.88, 23.52], [-3.95, 9.87, 24.99], [-3.98, 5.89, 24.92], [-2.0, 5.67, 26.39], [-1.88, 10.04, 26.33], [-1.91, 7.85, 26.15], [1.96, 7.83, 6.63], [3.59, 3.92, 6.75], [4.23, 7.83, 6.74], [3.91, 9.78, 8.27], [3.91, 5.87, 8.27], [-1.96, 13.69, 9.65], [-1.95, 1.96, 9.65], [5.87, 7.82, 10.98], [1.96, 7.82, 10.98], [3.91, 3.91, 12.42], [3.91, 7.82, 12.42], [3.91, 9.78, 13.86], [3.91, 5.87, 13.86], [-1.96, 13.69, 15.2], [-1.96, 1.96, 15.2], [5.87, 7.82, 16.54], [1.96, 7.82, 16.54], [3.91, 3.91, 17.98], [3.91, 7.82, 17.98], [3.91, 9.78, 19.42], [3.91, 5.87, 19.42], [-1.96, 13.69, 20.76], [-1.96, 1.96, 20.76], [5.81, 7.83, 22.1], [1.97, 7.82, 22.12], [3.88, 3.91, 23.48], [3.89, 7.79, 23.59], [3.92, 9.76, 25.04], [3.86, 5.78, 25.0], [-1.95, 13.26, 26.24], [5.86, 9.73, 26.46], [5.94, 7.51, 27.07], [-1.96, 11.74, 6.63], [-0.32, 7.83, 6.75], [0.32, 11.74, 6.74], [0.0, 13.7, 8.27], [-0.0, 9.79, 8.27], [1.96, 9.77, 9.65], [-5.87, 5.88, 9.65], [1.96, 11.74, 10.98], [-1.96, 11.74, 10.98], [0.0, 7.82, 12.42], [0.0, 11.74, 12.42], [-0.0, 13.69, 13.86], [-0.0, 9.78, 13.86], [1.96, 9.78, 15.2], [1.96, 13.69, 15.2], [1.96, 11.74, 16.54], [-1.96, 11.74, 16.54], [0.0, 7.82, 17.98], [0.0, 11.74, 17.98], [-0.0, 13.69, 19.42], [-0.0, 9.78, 19.42], [1.96, 9.78, 20.76], [1.96, 13.69, 20.76], [2.01, 11.73, 22.08], [-1.95, 11.73, 22.09], [0.04, 7.84, 23.61], [0.05, 11.73, 23.45], [-0.03, 13.67, 24.86], [0.14, 9.9, 25.01], [2.04, 9.84, 26.52], [-5.97, 6.27, 26.23], [2.28, 12.05, 27.04], [1.41, 8.31, 47.05], [-0.16, 11.44, 47.13], [-0.16, 11.44, 43.65], [1.41, 8.32, 43.63], [1.4, 8.31, 40.12], [-0.16, 11.44, 40.12], [-0.16, 11.44, 36.6], [1.4, 8.31, 36.6], [1.37, 8.36, 33.16], [-0.21, 11.48, 33.02], [-0.43, 11.26, 29.27], [1.3, 8.31, 29.83], [6.1, 6.75, 47.05], [4.54, 9.88, 47.13], [4.54, 9.88, 43.65], [6.1, 6.75, 43.63], [6.09, 6.75, 40.12], [4.53, 9.88, 40.12], [4.53, 9.88, 36.6], [6.09, 6.75, 36.6], [6.13, 6.78, 33.16], [4.57, 9.9, 33.04], [4.42, 9.85, 29.47], [6.22, 6.95, 29.68], [-0.16, 3.62, 47.05], [-1.72, 6.75, 47.13], [-1.72, 6.75, 43.65], [-0.16, 3.62, 43.63], [-0.16, 3.62, 40.12], [-1.73, 6.75, 40.12], [-1.73, 6.75, 36.6], [-0.16, 3.62, 36.6], [-0.1, 3.59, 33.06], [-1.76, 6.67, 33.1], [-1.7, 6.75, 29.63], [0.06, 3.66, 29.4], [-3.29, 9.88, 47.05], [2.97, 5.18, 47.13], [2.97, 5.18, 43.65], [-3.29, 9.88, 43.63], [-3.29, 9.88, 40.12], [2.96, 5.18, 40.12], [2.96, 5.18, 36.6], [-3.29, 9.88, 36.6], [-3.3, 9.86, 33.14], [2.99, 5.22, 33.14], [3.08, 5.39, 29.71], [-3.41, 9.9, 29.78], [-4.85, 5.18, 47.05], [-6.42, 8.31, 47.13], [-6.42, 8.31, 43.65], [-4.85, 5.19, 43.63], [-4.86, 5.18, 40.12], [-6.42, 8.31, 40.12], [-6.42, 8.31, 36.6], [-4.86, 5.18, 36.6], [-4.91, 5.14, 33.11], [-6.42, 8.29, 33.01], [-6.24, 8.24, 29.27], [-4.92, 4.99, 29.57]], "relaxed_positions_A": [[-1.96, 3.92, 6.63], [7.5, 7.83, 6.75], [0.32, 3.92, 6.74], [0.0, 5.87, 8.27], [-0.0, 1.96, 8.27], [-5.87, 9.77, 9.65], [1.96, 5.88, 9.65], [1.96, 3.91, 10.98], [-1.96, 3.91, 10.98], [0.0, 0.0, 12.42], [0.0, 3.91, 12.42], [0.0, 5.87, 13.86], [0.0, 1.96, 13.86], [1.96, 1.96, 15.2], [1.96, 5.87, 15.2], [1.96, 3.91, 16.54], [-1.96, 3.91, 16.54], [0.0, 0.0, 17.98], [0.0, 3.91, 17.98], [0.0, 5.87, 19.42], [0.0, 1.96, 19.42], [1.96, 1.96, 20.76], [1.96, 5.87, 20.76], [1.92, 3.9, 22.09], [-1.95, 3.92, 22.1], [7.78, 7.83, 23.48], [-0.02, 3.88, 23.57], [0.05, 5.83, 25.02], [-0.04, 1.89, 25.0], [-5.9, 9.61, 26.34], [1.97, 5.98, 26.48], [1.44, 3.84, 27.11], [-5.87, 7.83, 6.63], [3.59, 11.74, 6.75], [-3.59, 7.83, 6.74], [-3.91, 9.78, 8.27], [-3.91, 5.87, 8.27], [-1.96, 5.86, 9.65], [-1.95, 9.79, 9.65], [-1.96, 7.82, 10.98], [-5.87, 7.82, 10.98], [-3.91, 3.91, 12.42], [-3.91, 7.82, 12.42], [-3.91, 9.78, 13.86], [-3.91, 5.87, 13.86], [-1.96, 5.87, 15.2], [-1.96, 9.78, 15.2], [-1.96, 7.82, 16.54], [-5.87, 7.82, 16.54], [-3.91, 3.91, 17.98], [-3.91, 7.82, 17.98], [-3.91, 9.78, 19.42], [-3.91, 5.87, 19.42], [-1.96, 5.87, 20.76], [-1.96, 9.78, 20.76], [-1.92, 7.83, 22.12], [-5.88, 7.83, 22.1], [3.93, 11.72, 23.55], [-3.9, 7.88, 23.53], [-3.94, 9.87, 24.99], [-3.98, 5.89, 24.93], [-2.0, 5.66, 26.4], [-1.88, 10.02, 26.34], [-1.91, 7.84, 26.21], [1.96, 7.83, 6.63], [3.59, 3.92, 6.75], [4.23, 7.83, 6.74], [3.91, 9.78, 8.27], [3.91, 5.87, 8.27], [-1.96, 13.69, 9.65], [-1.95, 1.96, 9.65], [5.87, 7.82, 10.98], [1.96, 7.82, 10.98], [3.91, 3.91, 12.42], [3.91, 7.82, 12.42], [3.91, 9.78, 13.86], [3.91, 5.87, 13.86], [-1.96, 13.69, 15.2], [-1.96, 1.96, 15.2], [5.87, 7.82, 16.54], [1.96, 7.82, 16.54], [3.91, 3.91, 17.98], [3.91, 7.82, 17.98], [3.91, 9.78, 19.42], [3.91, 5.87, 19.42], [-1.96, 13.69, 20.76], [-1.96, 1.96, 20.76], [5.82, 7.83, 22.1], [1.98, 7.82, 22.11], [3.89, 3.92, 23.48], [3.89, 7.8, 23.59], [3.93, 9.76, 25.03], [3.86, 5.79, 25.01], [-1.94, 13.28, 26.25], [5.85, 9.75, 26.47], [5.93, 7.54, 27.07], [-1.96, 11.74, 6.63], [-0.32, 7.83, 6.75], [0.32, 11.74, 6.74], [0.0, 13.7, 8.27], [-0.0, 9.79, 8.27], [1.96, 9.77, 9.65], [-5.87, 5.88, 9.65], [1.96, 11.74, 10.98], [-1.96, 11.74, 10.98], [0.0, 7.82, 12.42], [0.0, 11.74, 12.42], [0.0, 13.69, 13.86], [0.0, 9.78, 13.86], [1.96, 9.78, 15.2], [1.96, 13.69, 15.2], [1.96, 11.74, 16.54], [-1.96, 11.74, 16.54], [0.0, 7.82, 17.98], [0.0, 11.74, 17.98], [0.0, 13.69, 19.42], [0.0, 9.78, 19.42], [1.96, 9.78, 20.76], [1.96, 13.69, 20.76], [2.0, 11.73, 22.08], [-1.95, 11.73, 22.09], [0.05, 7.84, 23.6], [0.04, 11.73, 23.46], [-0.02, 13.67, 24.87], [0.14, 9.89, 25.0], [2.04, 9.82, 26.51], [-5.96, 6.24, 26.26], [2.28, 12.02, 27.05], [1.41, 8.31, 47.07], [-0.16, 11.44, 47.15], [-0.16, 11.44, 43.67], [1.4, 8.32, 43.65], [1.4, 8.31, 40.14], [-0.17, 11.44, 40.14], [-0.17, 11.44, 36.62], [1.4, 8.31, 36.62], [1.37, 8.36, 33.17], [-0.21, 11.48, 33.03], [-0.43, 11.27, 29.25], [1.28, 8.31, 29.85], [6.1, 6.74, 47.07], [4.54, 9.88, 47.15], [4.53, 9.88, 43.67], [6.1, 6.75, 43.65], [6.09, 6.75, 40.14], [4.53, 9.88, 40.14], [4.53, 9.88, 36.62], [6.09, 6.75, 36.62], [6.13, 6.78, 33.17], [4.57, 9.9, 33.05], [4.41, 9.85, 29.46], [6.21, 6.94, 29.7], [-0.16, 3.62, 47.07], [-1.72, 6.75, 47.15], [-1.72, 6.75, 43.67], [-0.16, 3.62, 43.65], [-0.17, 3.62, 40.14], [-1.73, 6.75, 40.14], [-1.73, 6.75, 36.62], [-0.17, 3.62, 36.62], [-0.11, 3.59, 33.07], [-1.76, 6.68, 33.12], [-1.71, 6.76, 29.66], [0.03, 3.67, 29.41], [-3.29, 9.87, 47.07], [2.97, 5.18, 47.15], [2.97, 5.18, 43.67], [-3.29, 9.88, 43.65], [-3.3, 9.88, 40.14], [2.96, 5.18, 40.14], [2.96, 5.18, 36.62], [-3.3, 9.88, 36.62], [-3.3, 9.87, 33.15], [2.98, 5.22, 33.15], [3.07, 5.39, 29.72], [-3.42, 9.91, 29.79], [-4.85, 5.18, 47.07], [-6.42, 8.31, 47.15], [-6.42, 8.31, 43.67], [-4.86, 5.19, 43.65], [-4.86, 5.18, 40.14], [-6.43, 8.31, 40.14], [-6.43, 8.31, 36.62], [-4.86, 5.18, 36.62], [-4.91, 5.15, 33.12], [-6.41, 8.28, 33.03], [-6.25, 8.24, 29.24], [-4.91, 4.99, 29.6]], "largest_force_eV_per_A": 0.04}, "notes_on_the_results": {"known_limit": "Our DFT code often warns that a k-mesh, which is shifted off Γ, lacks the crystal's symmetry. For 107 bulk crystals with that warning, the HSE06 gaps were within 0.1 eV of VASP's. Its effect on the slabs is untested. ", "warnings": ["Ga₂AsP's bare levels, and so the dipole, are those of its partly filled plane, and may be far from a real surface's. So may the line-up, where the crystals hardly bond.", "The joined cell has rearranged, moving an atom of Ga in Ga₂AsP by 1.5 Å, and another search could end elsewhere."]}, "run_times": ["structure search with the learned potential PET-MAD and D3 (188 atoms): 452 s on 16 vCPUs (AMD EPYC).", "r²SCAN+rVV10 potentials and edges of a bulk crystal in our DFT code, 2 runs (2 to 4 atoms): 7 to 9 s each on 16 vCPUs (AMD EPYC, Intel Xeon).", "HSE06 band edges of a bulk crystal in our DFT code, 2 runs (2 to 4 atoms): 6 to 9 s each on 16 vCPUs (AMD EPYC).", "r²SCAN+rVV10 relaxation of a slab in our DFT code, 5 runs (60 to 188 atoms): 54 to 1,408 s each on 16 vCPUs (AMD EPYC, Intel Xeon).", "r²SCAN+rVV10 single point of a slab in our DFT code, 5 runs (60 to 188 atoms): 51 to 629 s each on 16 vCPUs (AMD EPYC, Intel Xeon)."]}